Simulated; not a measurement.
{"material": "Fm-3m TbAs(100) on Ia-3 Dy₂O₃(110)", "family": "metals on semiconductors and insulators", "design": {"substrate": "Dy2O3", "film": "TbAs", "fit": 1}, "method": "One abrupt interface between two stoichiometric slabs in vacuum, at 0 K, with the film strained to the substrate. Indices are on the axes of each space group's standard setting. Each crystal was relaxed beforehand in r²SCAN+rVV10 in VASP. The learned potential PET-MAD ranked its faces and endings, and with D3 chose the arrangement, and but for magnetic metals and some other magnets set the film's thinning and inner displacements and each slab's far face, which DFT holds as they are. r²SCAN+rVV10 in our DFT code (PAW, 480 eV, dipole correction) relaxed up to 6 Å on each side of the interface, and the same atoms of each slab alone, for up to three pairs of endings. The values are those of the pair with the highest work of separation less the cost of its two cuts, which is the potential's less what the bare slabs gain in DFT. Band edges are those of the unstrained bulk crystals in HSE06, plus any spin–orbit shift from r²SCAN in VASP, lined up by the atoms' potentials in each slab's middle, and followed to the interface along any field there.", "check_against_measurements": {"summary": "The barriers were compared with published measurements on 249 pairs, whatever face was measured and with a pair's two barriers related by its measured gap, and were 0.45 eV off for electrons and 0.53 for holes (root mean square), with the largest misses on wide gaps. Their differences between two substrates under one metal beat predicting none, though for electrons only narrowly without the gaps of over 5 eV, but those between two metals on one substrate didn't: they were 0.44 eV off against 0.38, though 70% of those measured at 0.2 eV or more had the right sign. The works were compared with those of 62 pairs, mostly from liquid drops on ceramics or glass and then raised by 28% (the median by which the solid metals' calculated surface energies exceed their liquids' measured surface tensions), and were 0.76 J/m² too high on average, most of all on nitrides, SiC and diamond, and their differences were worse than predicting none (1.04 against 0.54 J/m²). The dipole is unchecked. Where two metals' barriers were calculated to differ by 0.65 eV or more, the measured difference was typically a third of that, so a ranking of metals is the calculation's, and may not hold in real contacts. The 25 electron barriers that were calculated at 0.6 eV or less, with 1.5 eV or more for holes, were 0.5 eV too low on average. About a fifth of the library was added after this comparison: most of its magnets, ordered alloys and semimetals, every crystal of over 24 atoms, and those with Pr, Nd or a noble gas. Eleven electron barriers with those metals, seven of them Cr's, were then 0.77 eV off, or 0.43 without Cr on BN, which was 2.2 eV too low. Three more were stopped unfinished.", "properties": {"electron barrier": {"bar": "missed, with an error in a change of substrate of 0.63 eV, against a bar of 0.40 and 1.31 for predicting no change", "least_change_taken_as_resolved": "0.65 eV"}, "hole barrier": {"bar": "missed, with an error in a change of substrate of 0.80 eV, against a bar of 0.40 and 1.71 for predicting no change", "least_change_taken_as_resolved": "0.8 eV"}}, "failed": {"a barrier's change between two metals on one substrate": "an error of 0.44 eV, against a bar of 0.40 and 0.38 for predicting no change", "work of separation": "an error in a change of 1.04 J/m², against a bar of 0.45 and 0.54 for predicting no change"}}, "known_limit": "Against measurements of liquid metals on crystals with a gap, this method's works of separation did worse than predicting no change. They are those of ideal, clean faces, and can be many times the measured ones, above all on diamond, SiC and nitrides. Where our DFT code holds a lanthanide's 4f shell in the core, it uses pslibrary's PAW files with an added f projector. That projector was set by agreement with VASP, so a repeat in VASP isn't wholly independent.", "warnings": ["The 4f electrons of Tb and Dy are held in the core, as for a trivalent atom, by pslibrary's PAW files with an added f projector that was set by agreement with VASP.", "Only those faces of Dy₂O₃ that have small cells were tried, so it may have one of lower energy.", "Nothing tests how far the two crystals would react in time, or whether this interface could be grown. Other faces, endings or oxygen contents can give very different values."], "caution": "Some of these results are doubtful; see the notes after them.", "substrate": {"formula": "Dy2O3", "space_group": "Ia-3", "lattice_lengths_A": [10.57, 10.57, 10.57], "face": "(110)", "cells_in_the_ending": 1, "outer_planes_before_relaxing": "Dy₃O₃, DyO₃ at 0.4 Å, DyO₃ at 1.9 Å, Dy₃O₂ at 2.2 Å", "on_the_relaxed_bare_face": "each element's outermost atom lies at a depth of 0.0 Å for O and 0.0 Å for Dy", "hse06_gap_eV": 5.49, "r2scan_rvv10_gap_without_spin_orbit_coupling_eV": 4.43, "spin_orbit_coupling_included": true, "bare_ionisation_energy_eV": 5.86, "bare_electron_affinity_eV": 0.37}, "film": {"formula": "TbAs", "space_group": "Fm-3m", "lattice_lengths_A": [5.824, 5.824, 5.824], "face": "(100)", "cells_in_the_ending": 1, "outer_planes_before_relaxing": "TbAs, TbAs at 2.9 Å", "on_the_relaxed_bare_face": "each element's outermost atom lies at a depth of 0.0 Å for As and 0.1 Å for Tb", "note": "The lattice lengths are the unstrained crystal's, and the bare levels the strained film's.", "bare_work_function_eV": 4.01}, "fit": "9 cells of TbAs(100) on 2 of Dy₂O₃(110), with [01-3] along [1-1-1], in 158.0 Å² and 272 atoms; the film is strained by +4.8% and −1.2% in the plane and −0.2% along its normal", "values": {"electron_barrier_eV": 1.72, "hole_barrier_eV": 3.77, "work_of_separation_J_per_m2": 1.11, "shortest_distance_across_A": 2.16, "interface_dipole_eV": 1.92}, "standard_errors": {"work_of_separation_J_per_m2": 0.02, "electron_barrier_eV": 0.09, "hole_barrier_eV": 0.09, "interface_dipole_eV": 0.01}, "definitions": {"electron_barrier_eV": "The substrate's conduction edge less the Fermi level.", "hole_barrier_eV": "The Fermi level less the substrate's valence edge.", "work_of_separation_J_per_m2": "The energy to part the interface into two relaxed slabs, with the film still strained.", "shortest_distance_across_A": "The shortest distance between an atom of the substrate and one of the film.", "interface_dipole_eV": "How far joining raises the film's levels against the substrate's, from where a common vacuum level puts them.", "standard_errors": "Rough allowances for tied endings, a field in a slab, charge in r²SCAN's bands or a semimetal's gap on the k-mesh. They aren't statistical, and leave out the method's own error."}, "search": ["the learned potential PET-MAD, with D3's dispersion, relaxed 32 placings of 2 pairs of endings, and has a work of separation of 1.18 J/m² for this one", "Dy₂O₃ ends, before relaxing and in one cell of its face, in Dy₃O₃, DyO₃ at 0.4 Å, DyO₃ at 1.9 Å, Dy₃O₂ at 2.2 Å", "TbAs ends, before relaxing and in one cell of its face, in TbAs, TbAs at 2.9 Å", "the potential has no spin, and was given Y in place of Dy and Y in place of Tb"], "other_endings": ["in the same DFT with Dy₂O₃ ending in DyO₃, Dy₃O₂ at 0.4 Å, O at 0.6 Å, Dy₃O₃ at 2.1 Å, which ranks 0.04 J/m² behind: electron barrier 1.54 eV, hole barrier 3.95 eV, dipole +1.90 eV and work of separation 1.06 J/m², with a bare ionisation energy of 6.06 eV for Dy₂O₃ and Tb–O nearest across (its joined cell's furthest atom, of O, moved 1.80 Å; less sure, for a rearranged joined cell)", "another pair of endings ties with the first, in this ranking or in the potential's alone, so its values could have come first"], "bonding": "shortest distance across 2.16 Å (Tb–O, the film's atom first); contacts within 1.17 times their covalent radii and 0.7 Å of both atoms' shortest: Tb–O 6.3 per nm² at 2.16–2.72 Å, As–Dy 6.3 per nm² at 2.78–3.39 Å", "structure": {"cell_A": [[9.154, 0.0, 0.0], [3.051, 17.26, 0.0], [0.0, 0.0, 43.2]], "symbols": "O Dy O O Dy Dy O O Dy O Dy O O O Dy Dy O O O Dy O Dy O O Dy Dy O O Dy O Dy O O O Dy Dy O O O Dy O Dy O O Dy Dy O O Dy O Dy O O O Dy Dy O O O Dy O Dy O O Dy Dy O O Dy O Dy O O O Dy Dy O O O Dy O Dy O O Dy Dy O O Dy O Dy O O O Dy Dy O O O Dy O Dy O O Dy Dy O O Dy O Dy O O O Dy Dy O O O Dy O Dy O O Dy Dy O O Dy O Dy O O O Dy Dy O O O Dy O Dy O O Dy Dy O O Dy O Dy O O O Dy Dy O O O Dy O Dy O O Dy Dy O O Dy O Dy O O O Dy Dy O O O Dy O Dy O O Dy Dy O O Dy O Dy O O O Dy Dy O O O Dy Tb As Tb As Tb As Tb As Tb As Tb As Tb As Tb As Tb As Tb As Tb As Tb As Tb As Tb As Tb As Tb As Tb As Tb As Tb As Tb As Tb As Tb As Tb As Tb As Tb As Tb As Tb As Tb As Tb As Tb As Tb As Tb As Tb As Tb As Tb As Tb As", "substrate_atoms": 200, "positions_from_the_learned_potential_A": [[0.85, 4.25, 7.43], [4.31, 0.21, 7.62], [3.82, 2.33, 7.49], [6.64, 5.92, 7.65], [1.54, 2.22, 7.8], [4.6, 6.52, 7.83], [2.44, 6.97, 7.69], [8.49, 1.95, 8.0], [7.91, 4.16, 7.97], [2.26, 0.02, 8.04], [1.72, 5.34, 9.14], [5.24, 7.82, 9.38], [5.24, 0.81, 9.44], [4.03, 5.22, 9.42], [4.4, 2.99, 9.53], [7.44, 7.25, 9.46], [6.59, 3.38, 9.68], [2.08, 3.1, 9.72], [8.69, 5.39, 9.68], [7.47, 1.25, 9.78], [8.42, 8.53, 11.09], [4.37, 6.62, 11.21], [2.05, 6.43, 11.17], [8.69, 2.31, 11.36], [7.64, 4.32, 11.43], [7.62, 17.26, 11.44], [6.58, 6.33, 11.49], [4.05, 2.21, 11.66], [1.73, 2.02, 11.66], [6.84, 0.07, 11.75], [7.82, 7.41, 13.06], [6.58, 3.23, 13.13], [4.05, 5.57, 13.14], [8.68, 5.25, 13.22], [1.72, 5.67, 13.3], [7.82, 1.36, 13.3], [2.05, 3.46, 13.37], [10.01, 7.83, 13.45], [0.85, 0.8, 13.46], [4.38, 3.38, 13.54], [3.9, 8.62, 14.85], [7.43, 4.45, 14.92], [6.83, 6.71, 14.93], [3.78, 1.84, 15.08], [4.58, 6.47, 15.17], [1.53, 2.16, 15.17], [8.43, 2.48, 15.25], [2.32, 6.24, 15.4], [1.72, 8.49, 15.41], [5.25, 4.32, 15.49], [7.82, 0.94, 16.79], [2.2, 3.51, 16.87], [8.3, 5.11, 16.88], [1.0, 0.86, 16.96], [7.43, 7.27, 17.03], [4.38, 2.96, 17.03], [9.63, 7.7, 17.11], [5.11, 7.37, 17.19], [5.63, 1.09, 17.2], [1.33, 5.53, 17.27], [5.38, 4.23, 18.58], [1.33, 2.3, 18.66], [8.16, 2.11, 18.67], [2.58, 6.61, 18.81], [4.58, 0.0, 18.9], [7.63, 4.32, 18.9], [3.53, 2.02, 18.99], [7.1, 6.52, 19.13], [4.77, 6.33, 19.14], [9.88, 4.4, 19.22], [4.79, 3.12, 20.53], [9.68, 7.52, 20.76], [1.0, 1.33, 20.67], [5.65, 1.02, 20.61], [7.85, 1.41, 20.81], [1.74, 5.65, 20.81], [5.14, 7.72, 21.0], [7.0, 3.63, 21.06], [3.93, 5.17, 21.05], [7.46, 7.69, 21.04], [1.04, 4.36, 22.65], [4.43, 0.11, 22.21], [3.79, 2.4, 22.39], [6.91, 6.21, 22.79], [1.62, 2.04, 22.73], [4.67, 6.42, 22.78], [2.52, 6.98, 22.94], [8.55, 2.07, 22.88], [7.94, 4.17, 23.07], [5.36, 17.15, 22.68], [1.91, 5.44, 24.39], [5.39, 8.07, 24.77], [5.69, 0.76, 23.84], [4.0, 4.72, 24.67], [4.58, 2.54, 24.47], [7.53, 7.47, 24.53], [6.99, 3.2, 24.84], [2.53, 1.4, 24.83], [9.09, 6.05, 24.98], [7.6, 1.02, 24.59], [6.96, 12.88, 7.43], [10.41, 8.84, 7.62], [9.93, 10.96, 7.49], [3.59, 14.55, 7.65], [7.64, 10.85, 7.8], [10.71, 15.15, 7.83], [8.55, 15.6, 7.69], [5.44, 10.58, 8.0], [4.86, 12.79, 7.97], [8.37, 8.65, 8.04], [7.82, 13.97, 9.14], [11.35, 16.45, 9.38], [2.19, 9.44, 9.44], [10.14, 13.85, 9.42], [10.5, 11.62, 9.53], [4.39, 15.88, 9.46], [3.54, 12.01, 9.68], [8.18, 11.73, 9.72], [5.64, 14.02, 9.68], [4.41, 9.89, 9.78], [5.37, 17.16, 11.09], [10.47, 15.25, 11.21], [8.15, 15.06, 11.17], [5.64, 10.94, 11.36], [4.59, 12.95, 11.43], [10.67, 8.63, 11.44], [3.53, 14.96, 11.49], [10.15, 10.84, 11.66], [7.83, 10.65, 11.66], [3.79, 8.7, 11.75], [4.77, 16.04, 13.06], [3.53, 11.86, 13.13], [10.15, 14.2, 13.14], [5.63, 13.88, 13.22], [7.82, 14.3, 13.3], [4.77, 9.99, 13.3], [8.16, 12.09, 13.37], [6.95, 16.46, 13.45], [6.95, 9.44, 13.46], [10.48, 12.01, 13.54], [10.01, 17.25, 14.85], [4.38, 13.08, 14.92], [3.78, 15.34, 14.93], [9.88, 10.47, 15.08], [10.68, 15.1, 15.17], [7.63, 10.79, 15.17], [5.38, 11.11, 15.25], [8.43, 14.87, 15.4], [7.82, 17.12, 15.41], [11.35, 12.95, 15.49], [4.77, 9.57, 16.79], [8.3, 12.14, 16.87], [5.25, 13.74, 16.88], [7.1, 9.49, 16.96], [4.38, 15.9, 17.03], [10.48, 11.59, 17.03], [6.58, 16.33, 17.11], [11.21, 16.0, 17.19], [2.58, 9.72, 17.2], [7.43, 14.16, 17.27], [2.32, 12.86, 18.58], [7.43, 10.93, 18.66], [5.11, 10.74, 18.67], [8.68, 15.24, 18.81], [10.68, 8.63, 18.9], [4.58, 12.95, 18.9], [9.63, 10.65, 18.99], [4.05, 15.15, 19.13], [10.88, 14.96, 19.14], [6.83, 13.03, 19.22], [10.85, 11.75, 20.51], [6.56, 16.14, 20.48], [7.09, 9.88, 20.66], [2.54, 9.55, 20.78], [4.75, 9.96, 20.74], [7.8, 14.29, 20.71], [11.14, 16.46, 20.75], [3.87, 12.09, 20.87], [10.0, 13.74, 20.95], [4.33, 16.35, 20.89], [6.86, 12.97, 22.33], [10.48, 8.86, 22.55], [9.82, 11.11, 22.46], [3.7, 14.78, 22.37], [7.57, 10.87, 22.68], [10.59, 15.2, 22.59], [8.32, 15.39, 22.61], [5.3, 10.59, 22.84], [4.66, 12.88, 22.77], [8.3, 8.74, 23.0], [7.55, 14.04, 24.19], [11.63, 16.73, 23.63], [2.03, 9.79, 24.71], [9.82, 14.24, 24.62], [10.35, 11.97, 24.48], [4.39, 16.12, 24.23], [3.4, 12.24, 24.49], [8.03, 11.9, 24.75], [5.29, 14.16, 24.54], [4.21, 9.96, 24.58], [11.92, 16.77, 35.63], [9.21, 15.81, 35.77], [9.21, 15.81, 32.85], [11.92, 16.77, 32.82], [11.99, 16.71, 29.82], [3.86, 13.88, 29.89], [9.67, 15.13, 26.73], [2.97, 16.64, 26.84], [1.41, 3.35, 35.63], [7.85, 2.39, 35.77], [7.85, 2.39, 32.85], [1.41, 3.35, 32.82], [1.36, 3.38, 29.94], [2.43, 0.51, 29.91], [7.55, 3.07, 27.03], [1.26, 3.61, 26.99], [5.14, 1.43, 35.63], [2.43, 0.47, 35.77], [2.43, 0.47, 32.85], [5.14, 1.43, 32.82], [5.16, 1.41, 29.92], [9.31, 15.77, 29.85], [2.38, 0.97, 26.91], [5.1, 1.72, 27.14], [3.1, 7.19, 35.63], [9.55, 6.22, 35.77], [9.55, 6.22, 32.85], [3.1, 7.18, 32.82], [3.03, 7.19, 29.99], [4.05, 4.37, 29.99], [9.37, 6.29, 27.22], [2.91, 7.17, 27.04], [6.83, 5.27, 35.63], [4.12, 4.31, 35.77], [4.12, 4.31, 32.85], [6.83, 5.27, 32.82], [6.75, 5.34, 30.03], [7.82, 2.44, 29.93], [4.0, 4.59, 27.1], [6.63, 5.6, 27.21], [4.8, 11.02, 35.63], [2.09, 10.06, 35.77], [2.09, 10.06, 32.85], [4.8, 11.02, 32.82], [4.8, 11.05, 29.99], [5.74, 8.18, 30.02], [1.93, 9.79, 27.09], [4.87, 10.85, 27.14], [8.53, 9.1, 35.63], [5.82, 8.14, 35.77], [5.82, 8.14, 32.85], [8.53, 9.1, 32.82], [8.47, 9.11, 29.98], [9.47, 6.26, 30.05], [5.59, 8.13, 27.18], [8.37, 8.99, 27.03], [6.49, 14.86, 35.63], [3.78, 13.9, 35.77], [3.78, 13.9, 32.85], [6.5, 14.86, 32.82], [6.58, 14.83, 29.83], [7.55, 11.95, 29.94], [4.14, 13.42, 26.35], [6.88, 14.69, 26.99], [10.22, 12.94, 35.63], [7.51, 11.98, 35.77], [7.51, 11.98, 32.85], [10.22, 12.94, 32.82], [10.3, 12.91, 30.0], [2.07, 10.0, 29.99], [7.66, 11.78, 26.97], [10.49, 12.54, 27.25]], "relaxed_positions_A": [[0.85, 4.25, 7.43], [4.31, 0.21, 7.62], [3.82, 2.33, 7.49], [6.64, 5.92, 7.65], [1.54, 2.22, 7.8], [4.6, 6.52, 7.83], [2.44, 6.97, 7.69], [8.49, 1.95, 8.0], [7.91, 4.16, 7.97], [2.26, 0.02, 8.04], [1.72, 5.34, 9.14], [5.24, 7.82, 9.38], [5.24, 0.81, 9.44], [4.03, 5.22, 9.42], [4.4, 2.99, 9.53], [7.44, 7.25, 9.46], [6.59, 3.38, 9.68], [2.08, 3.1, 9.72], [8.69, 5.39, 9.68], [7.47, 1.25, 9.78], [8.42, 8.53, 11.09], [4.37, 6.62, 11.21], [2.05, 6.43, 11.17], [8.69, 2.31, 11.36], [7.64, 4.32, 11.43], [7.62, 17.26, 11.44], [6.58, 6.33, 11.49], [4.05, 2.21, 11.66], [1.73, 2.02, 11.66], [6.84, 0.07, 11.75], [7.82, 7.41, 13.06], [6.58, 3.23, 13.13], [4.05, 5.57, 13.14], [8.68, 5.25, 13.22], [1.72, 5.67, 13.3], [7.82, 1.36, 13.3], [2.05, 3.46, 13.37], [10.01, 7.83, 13.45], [0.85, 0.8, 13.46], [4.38, 3.38, 13.54], [3.9, 8.62, 14.85], [7.43, 4.45, 14.92], [6.83, 6.71, 14.93], [3.78, 1.84, 15.08], [4.58, 6.47, 15.17], [1.53, 2.16, 15.17], [8.43, 2.48, 15.25], [2.32, 6.24, 15.4], [1.72, 8.49, 15.41], [5.25, 4.32, 15.49], [7.82, 0.94, 16.79], [2.2, 3.51, 16.87], [8.3, 5.11, 16.88], [1.0, 0.86, 16.96], [7.43, 7.27, 17.03], [4.38, 2.96, 17.03], [9.63, 7.7, 17.11], [5.11, 7.37, 17.19], [5.63, 1.09, 17.2], [1.33, 5.53, 17.27], [5.38, 4.23, 18.58], [1.33, 2.3, 18.66], [8.16, 2.11, 18.67], [2.58, 6.61, 18.81], [4.58, 0.0, 18.9], [7.63, 4.32, 18.9], [3.53, 2.02, 18.99], [7.1, 6.52, 19.13], [4.77, 6.33, 19.14], [9.88, 4.4, 19.22], [4.81, 3.13, 20.53], [9.67, 7.54, 20.72], [1.0, 1.33, 20.66], [5.67, 1.01, 20.58], [7.86, 1.43, 20.84], [1.76, 5.67, 20.83], [5.14, 7.73, 20.95], [7.01, 3.63, 21.04], [3.93, 5.17, 21.01], [7.44, 7.7, 21.04], [1.08, 4.36, 22.62], [4.44, 0.12, 22.2], [3.81, 2.39, 22.36], [6.91, 6.22, 22.72], [1.65, 2.04, 22.73], [4.67, 6.4, 22.81], [2.49, 6.96, 22.86], [8.57, 2.13, 22.87], [7.98, 4.22, 23.11], [5.38, 17.15, 22.66], [1.92, 5.45, 24.35], [5.35, 8.0, 24.58], [5.74, 0.76, 23.79], [4.02, 4.74, 24.45], [4.63, 2.56, 24.44], [7.5, 7.46, 24.49], [6.97, 3.19, 24.8], [2.54, 1.36, 24.77], [9.03, 5.96, 24.85], [7.63, 1.04, 24.54], [6.96, 12.88, 7.43], [10.41, 8.84, 7.62], [9.93, 10.96, 7.49], [3.59, 14.55, 7.65], [7.64, 10.85, 7.8], [10.71, 15.15, 7.83], [8.55, 15.6, 7.69], [5.44, 10.58, 8.0], [4.86, 12.79, 7.97], [8.37, 8.65, 8.04], [7.82, 13.97, 9.14], [11.35, 16.45, 9.38], [2.19, 9.44, 9.44], [10.14, 13.85, 9.42], [10.5, 11.62, 9.53], [4.39, 15.88, 9.46], [3.54, 12.01, 9.68], [8.18, 11.73, 9.72], [5.64, 14.02, 9.68], [4.41, 9.89, 9.78], [5.37, 17.16, 11.09], [10.47, 15.25, 11.21], [8.15, 15.06, 11.17], [5.64, 10.94, 11.36], [4.59, 12.95, 11.43], [10.67, 8.63, 11.44], [3.53, 14.96, 11.49], [10.15, 10.84, 11.66], [7.83, 10.65, 11.66], [3.79, 8.7, 11.75], [4.77, 16.04, 13.06], [3.53, 11.86, 13.13], [10.15, 14.2, 13.14], [5.63, 13.88, 13.22], [7.82, 14.3, 13.3], [4.77, 9.99, 13.3], [8.16, 12.09, 13.37], [6.95, 16.46, 13.45], [6.95, 9.44, 13.46], [10.48, 12.01, 13.54], [10.01, 17.25, 14.85], [4.38, 13.08, 14.92], [3.78, 15.34, 14.93], [9.88, 10.47, 15.08], [10.68, 15.1, 15.17], [7.63, 10.79, 15.17], [5.38, 11.11, 15.25], [8.43, 14.87, 15.4], [7.82, 17.12, 15.41], [11.35, 12.95, 15.49], [4.77, 9.57, 16.79], [8.3, 12.14, 16.87], [5.25, 13.74, 16.88], [7.1, 9.49, 16.96], [4.38, 15.9, 17.03], [10.48, 11.59, 17.03], [6.58, 16.33, 17.11], [11.21, 16.0, 17.19], [2.58, 9.72, 17.2], [7.43, 14.16, 17.27], [2.32, 12.86, 18.58], [7.43, 10.93, 18.66], [5.11, 10.74, 18.67], [8.68, 15.24, 18.81], [10.68, 8.63, 18.9], [4.58, 12.95, 18.9], [9.63, 10.65, 18.99], [4.05, 15.15, 19.13], [10.88, 14.96, 19.14], [6.83, 13.03, 19.22], [10.86, 11.75, 20.52], [6.55, 16.14, 20.46], [7.09, 9.89, 20.64], [2.54, 9.56, 20.76], [4.75, 9.96, 20.75], [7.81, 14.3, 20.71], [11.13, 16.47, 20.71], [3.87, 12.1, 20.86], [10.0, 13.76, 20.93], [4.3, 16.35, 20.91], [6.87, 12.98, 22.31], [10.47, 8.87, 22.53], [9.81, 11.11, 22.42], [3.68, 14.77, 22.36], [7.57, 10.87, 22.68], [10.59, 15.21, 22.59], [8.32, 15.4, 22.59], [5.3, 10.6, 22.82], [4.67, 12.89, 22.78], [8.29, 8.74, 22.97], [7.56, 14.04, 24.18], [11.69, 16.82, 23.47], [2.02, 9.8, 24.62], [9.84, 14.25, 24.58], [10.36, 11.98, 24.43], [4.4, 16.15, 24.22], [3.41, 12.23, 24.46], [8.03, 11.91, 24.69], [5.31, 14.18, 24.51], [4.2, 9.92, 24.53], [11.89, 16.76, 35.63], [9.18, 15.8, 35.77], [9.18, 15.8, 32.85], [11.89, 16.76, 32.82], [11.95, 16.71, 29.82], [3.82, 13.87, 29.85], [9.65, 15.16, 26.75], [2.93, 16.69, 26.78], [1.38, 3.34, 35.63], [7.82, 2.38, 35.77], [7.82, 2.38, 32.85], [1.38, 3.34, 32.82], [1.34, 3.35, 29.94], [2.41, 0.49, 29.9], [7.57, 2.99, 27.06], [1.27, 3.57, 26.92], [5.11, 1.42, 35.63], [2.4, 0.46, 35.77], [2.4, 0.46, 32.85], [5.11, 1.42, 32.82], [5.13, 1.39, 29.92], [9.28, 15.75, 29.84], [2.39, 0.92, 26.88], [5.1, 1.71, 27.11], [3.08, 7.17, 35.63], [9.52, 6.21, 35.77], [9.52, 6.21, 32.85], [3.08, 7.17, 32.82], [3.01, 7.18, 29.99], [4.04, 4.34, 29.98], [9.35, 6.26, 27.17], [2.91, 7.14, 26.97], [6.8, 5.25, 35.63], [4.1, 4.29, 35.77], [4.1, 4.29, 32.85], [6.81, 5.25, 32.82], [6.74, 5.32, 30.02], [7.81, 2.42, 29.92], [3.98, 4.54, 27.16], [6.61, 5.54, 27.14], [4.77, 11.01, 35.63], [2.06, 10.05, 35.77], [2.06, 10.05, 32.85], [4.77, 11.01, 32.82], [4.77, 11.06, 29.97], [5.73, 8.16, 30.01], [1.92, 9.78, 27.07], [4.86, 10.82, 27.07], [8.5, 9.09, 35.63], [5.79, 8.13, 35.77], [5.79, 8.13, 32.85], [8.5, 9.09, 32.82], [8.46, 9.1, 29.98], [9.46, 6.23, 30.01], [5.59, 8.1, 27.2], [8.37, 8.97, 26.96], [6.47, 14.84, 35.63], [3.76, 13.88, 35.77], [3.76, 13.88, 32.85], [6.47, 14.84, 32.82], [6.53, 14.82, 29.83], [7.51, 11.93, 29.93], [4.14, 13.43, 26.34], [6.86, 14.69, 26.97], [10.19, 12.93, 35.63], [7.49, 11.97, 35.77], [7.49, 11.97, 32.85], [10.2, 12.92, 32.82], [10.26, 12.89, 29.99], [2.05, 9.99, 29.96], [7.63, 11.76, 26.95], [10.47, 12.54, 27.21]], "largest_force_eV_per_A": 0.048}, "notes_on_the_results": {"warnings": ["TbAs has few states at its Fermi level, which its faces, strain or doping can therefore move, and it's calculated without spin–orbit coupling.", "The joined cell has rearranged, moving an atom of O in Dy₂O₃ by 1.8 Å, and another search could end elsewhere."]}, "run_times": ["structure search with the learned potential PET-MAD and D3 (272 atoms): 494 s on 16 vCPUs (Intel Xeon).", "r²SCAN+rVV10 potentials and edges of a bulk crystal in our DFT code (40 atoms): 9 s on 16 vCPUs (AMD EPYC).", "HSE06 band edges of a bulk crystal in our DFT code (40 atoms): 116 s on 60 vCPUs (AMD EPYC).", "r²SCAN+rVV10 relaxation of a slab in our DFT code, 5 runs (72 to 272 atoms): 31 to 2,700 s each on 16 vCPUs (AMD EPYC, Intel Xeon).", "r²SCAN+rVV10 single point of a slab in our DFT code, 2 runs (272 atoms): 658 to 1,191 s each on 60 vCPUs (Intel Xeon).", "r²SCAN+rVV10 single point of a slab in our DFT code, 3 runs (72 to 200 atoms): 59 to 453 s each on 16 vCPUs (AMD EPYC, Intel Xeon)."]}